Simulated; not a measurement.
{"formula": "Ca6RhAu2", "space_group": "P-62m", "property": "orbital make-up of the electronic states", "method": {"name": "r²SCAN, with Löwdin's projections of the states", "program": "our DFT code", "known_error": "In our tests on 61 crystals, our DFT code and VASP agreed within 0.05 eV on a centre and 1 point on a share nine times in ten, but another choice of orbitals often changes a share by 10 to 60% of itself, and typically moves a centre by 0.1 eV, or by 0.3 for an early metal's d and 0.7 for a metal's p."}, "notes": ["Our DFT code projects the states on free atoms' orbitals, made orthogonal by Löwdin's method, and our own script averages over energy, so counts and shares are approximate.", "A shell's centre is the mean energy of the middle 80% of its filled states, over all its element's atoms, and its marks are the means around their 10% and 90% points. Its count includes its share of the bonds, so a formally empty shell has one too.", "Energies are from the Fermi level, and states are counted down to −12 eV. A shell may have gaps between its marks, so its centre is a mean and needn't be a level. Weight in a distant band can pull a mark far out, and the centre too.", "Densities of states are of both spins, and are converged to about 5%, except beside narrow peaks and in dips. Those at the Fermi level are averaged over about 0.1 eV, so beside a steep edge they take in its tail.", "The empty d shell of Ca is projected on for the shares, and not for the counts.", "The d shell of Ca is wide enough to take in part of the neighbours' states, so its weight at the Fermi level can be too high.", "These states are calculated without spin–orbit coupling, which would split Au 5d."], "caution": "Some of these results are doubtful; see the notes after them.", "structure": {"cell": {"a": 8.051, "c": 4.354}, "sites": [["Ca", "3f", 0.4063, 0, 0], ["Ca", "3g", 0.7529, 0, 0.5], ["Rh", "1a", 0, 0, 0], ["Au", "2d", "1/3", "2/3", 0.5]], "relaxed_in": "r²SCAN", "starting_structure": "a guess, made by putting other elements into another crystal's structure, and relaxing or resizing it with learned potentials"}, "values": {"filled_shells": {"Rh 4d": {"electrons_per_atom": 9.1, "centre_eV": -1.92, "lower_mark_eV": -2.2, "upper_mark_eV": -1.5}, "Au 5d": {"electrons_per_atom": 9.9, "centre_eV": -4.73, "lower_mark_eV": -4.9, "upper_mark_eV": -4.5}}, "states_at_the_fermi_level_per_eV_per_atom": 0.39, "mean_states_per_eV_per_atom_in_ranges_from_the_fermi_level": {"−1.5 to 0 eV": 0.48, "−0.3 to 0 eV": 0.44, "0 to 0.3 eV": 0.47, "0 to 1.5 eV": 0.79}, "shares_at_the_fermi_level_percent": {"Ca 3d": 46, "Rh 4d": 5, "Au 5d": 1, "the rest": 47}, "states_at_the_fermi_level_per_eV_per_atom_of_its_element": {"Ca 3d": 0.27, "Rh 4d": 0.18, "Au 5d": 0.024}}, "ground_state": {"method": "r²SCAN", "program": "our DFT code", "energy_above_hull_meV_per_atom": 0, "magnetic_order": "none"}, "notes_on_the_results": {"notes": ["Within 1.5 eV of the Fermi level the density of states, per eV and atom and averaged over about 0.1 eV, is highest (1.28) at the upper end of that range. Within 1.5 eV of the Fermi level it is lowest (0.35) at the lower end of that range.", "The rest of the states lies in shells that aren't named, such as most elements' outer s, or in no orbital, as between the atoms. At the Fermi level it is so large that the named shells are a poor description. Most metals' empty p shells aren't projected on, so their neighbours' counts and shares take in part of that weight."]}, "run_times": {"this_property": ["Our DFT code, r²SCAN single point with density of states, 2 runs (9 atoms, 200 k-points, 1,500-point k-mesh for the density of states): 24 to 26 s each on 16 vCPUs (AMD EPYC).", "Of these, the runs added for the analysis of the shells (methods run: r²SCAN) used 6.9 vCPU-minutes.", "Of these, the runs added for the analysis of the Fermi level (methods run: r²SCAN) used 6.4 vCPU-minutes.", "A calculation may also rest on runs that weren't added for it."]}}